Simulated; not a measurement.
{"material": "Pm-3m ScAl₃(111) on P3₁21 GaAsO₄(0001)", "family": "metals on semiconductors and insulators", "design": {"substrate": "GaAsO4", "film": "ScAl3", "fit": 1}, "method": "One abrupt interface between two stoichiometric slabs in vacuum, at 0 K, with the film strained to the substrate. Indices are on the axes of each space group's standard setting. Each crystal was relaxed beforehand in r²SCAN+rVV10 in VASP. The learned potential PET-MAD ranked its faces and endings, and with D3 chose the arrangement, and but for magnetic metals and some other magnets set the film's thinning and inner displacements and each slab's far face, which DFT holds as they are. r²SCAN+rVV10 in our DFT code (PAW, 480 eV, dipole correction) relaxed up to 6 Å on each side of the interface, and the same atoms of each slab alone, for up to three pairs of endings. The values are those of the pair with the highest work of separation less the cost of its two cuts, which is the potential's less what the bare slabs gain in DFT. Band edges are those of the unstrained bulk crystals in HSE06, plus any spin–orbit shift from r²SCAN in VASP, lined up by the atoms' potentials in each slab's middle, and followed to the interface along any field there.", "check_against_measurements": {"summary": "The barriers were compared with published measurements on 249 pairs, whatever face was measured and with a pair's two barriers related by its measured gap, and were 0.45 eV off for electrons and 0.53 for holes (root mean square), with the largest misses on wide gaps. Their differences between two substrates under one metal beat predicting none, though for electrons only narrowly without the gaps of over 5 eV, but those between two metals on one substrate didn't: they were 0.44 eV off against 0.38, though 70% of those measured at 0.2 eV or more had the right sign. The works were compared with those of 62 pairs, mostly from liquid drops on ceramics or glass and then raised by 28% (the median by which the solid metals' calculated surface energies exceed their liquids' measured surface tensions), and were 0.76 J/m² too high on average, most of all on nitrides, SiC and diamond, and their differences were worse than predicting none (1.04 against 0.54 J/m²). The dipole is unchecked. Where two metals' barriers were calculated to differ by 0.65 eV or more, the measured difference was typically a third of that, so a ranking of metals is the calculation's, and may not hold in real contacts. The 25 electron barriers that were calculated at 0.6 eV or less, with 1.5 eV or more for holes, were 0.5 eV too low on average. About a fifth of the library was added after this comparison: most of its magnets, ordered alloys and semimetals, every crystal of over 24 atoms, and those with Pr, Nd or a noble gas. Eleven electron barriers with those metals, seven of them Cr's, were then 0.77 eV off, or 0.43 without Cr on BN, which was 2.2 eV too low. Three more were stopped unfinished.", "properties": {"electron barrier": {"bar": "missed, with an error in a change of substrate of 0.63 eV, against a bar of 0.40 and 1.31 for predicting no change", "least_change_taken_as_resolved": "0.65 eV"}, "hole barrier": {"bar": "missed, with an error in a change of substrate of 0.80 eV, against a bar of 0.40 and 1.71 for predicting no change", "least_change_taken_as_resolved": "0.8 eV"}}, "failed": {"a barrier's change between two metals on one substrate": "an error of 0.44 eV, against a bar of 0.40 and 0.38 for predicting no change", "work of separation": "an error in a change of 1.04 J/m², against a bar of 0.45 and 0.54 for predicting no change"}}, "known_limit": "Against measurements of liquid metals on crystals with a gap, this method's works of separation did worse than predicting no change. They are those of ideal, clean faces, and can be many times the measured ones, above all on diamond, SiC and nitrides.", "warnings": ["Nothing tests how far the two crystals would react in time, or whether this interface could be grown. Other faces, endings or oxygen contents can give very different values."], "caution": "Some of these results are doubtful; see the notes after them.", "substrate": {"formula": "GaAsO4", "space_group": "P3_121", "lattice_lengths_A": [4.926, 4.926, 11.423], "face": "(0001)", "cells_in_the_ending": 4, "outer_planes_before_relaxing": "Ga₂, O₄ at 0.5 Å, O₄ at 1.5 Å, As₄ at 1.9 Å", "on_the_relaxed_bare_face": "each element's outermost atom lies at a depth of 0.0 Å for O, 0.7 Å for Ga and 1.3 Å for As", "hse06_gap_eV": 5.31, "r2scan_rvv10_gap_without_spin_orbit_coupling_eV": 4.0, "spin_orbit_coupling_included": true, "bare_ionisation_energy_eV": 10.03, "bare_electron_affinity_eV": 4.72}, "film": {"formula": "ScAl3", "space_group": "Pm-3m", "lattice_lengths_A": [4.079, 4.079, 4.079], "face": "(111)", "cells_in_the_ending": 1, "outer_planes_before_relaxing": "ScAl₃, ScAl₃ at 2.4 Å", "on_the_relaxed_bare_face": "each element's outermost atom lies at a depth of 0.0 Å for Al and 0.2 Å for Sc", "note": "The lattice lengths are the unstrained crystal's, and the bare levels the strained film's.", "bare_work_function_eV": 4.4}, "fit": "3 cells of ScAl₃(111) on 4 of GaAsO₄(0001), with [11-2] along [11-20], in 84.1 Å² and 180 atoms; the film is strained by −1.4% and −1.4% in the plane and +0.8% along its normal", "values": {"electron_barrier_eV": 0.35, "hole_barrier_eV": 4.96, "work_of_separation_J_per_m2": 1.82, "shortest_distance_across_A": 1.84, "interface_dipole_eV": -0.68}, "standard_errors": {"electron_barrier_eV": 0.2, "hole_barrier_eV": 0.2, "interface_dipole_eV": 0.2}, "definitions": {"electron_barrier_eV": "The substrate's conduction edge less the Fermi level.", "hole_barrier_eV": "The Fermi level less the substrate's valence edge.", "work_of_separation_J_per_m2": "The energy to part the interface into two relaxed slabs, with the film still strained.", "shortest_distance_across_A": "The shortest distance between an atom of the substrate and one of the film.", "interface_dipole_eV": "How far joining raises the film's levels against the substrate's, from where a common vacuum level puts them.", "standard_errors": "Rough allowances for tied endings, a field in a slab, charge in r²SCAN's bands or a semimetal's gap on the k-mesh. They aren't statistical, and leave out the method's own error."}, "search": ["the learned potential PET-MAD, with D3's dispersion, relaxed 32 placings, and has a work of separation of 2.01 J/m² for this one", "GaAsO₄(0001) is made neutral by a partly filled outer plane, and ends, before relaxing and in 4 cells of its face, in Ga₂, O₄ at 0.5 Å, O₄ at 1.5 Å, As₄ at 1.9 Å", "ScAl₃ ends, before relaxing and in one cell of its face, in ScAl₃, ScAl₃ at 2.4 Å"], "other_endings": [], "bonding": "shortest distance across 1.84 Å (Al–O, the film's atom first); contacts within 1.17 times their covalent radii and 0.7 Å of both atoms' shortest: Al–O 5.9 per nm² at 1.84–2.13 Å, Sc–O 3.6 per nm² at 2.11–2.22 Å, Al–Ga 2.4 per nm² at 2.53–2.80 Å, Sc–Ga 1.2 per nm² at 2.59 Å", "structure": {"cell_A": [[9.852, 0.0, 0.0], [-4.926, 8.532, 0.0], [0.0, 0.0, 43.2]], "symbols": "Ga Ga O O O O O O O O As As As As O O O O O O O O Ga Ga Ga Ga O O O O O O O O As As As As O O O O O O O O Ga Ga Ga Ga O O O O O O O O As As As As O O O O O O O O Ga Ga Ga Ga O O O O O O O O As As As As O O O O O O O O Ga Ga Ga Ga O O O O O O O O As As As As O O O O O O O O Ga Ga Sc Al Al Al Sc Al Al Al Sc Al Al Al Sc Al Al Al Sc Al Al Al Sc Al Al Al Sc Al Al Al Sc Al Al Al Sc Al Al Al Sc Al Al Al Sc Al Al Al Sc Al Al Al Sc Al Al Al Sc Al Al Al Sc Al Al Al", "substrate_atoms": 120, "positions_from_the_learned_potential_A": [[-2.51, 5.53, 7.32], [4.88, 1.26, 7.27], [6.33, 0.18, 6.81], [5.84, 4.57, 6.9], [3.4, 0.29, 6.91], [-1.09, 4.41, 6.83], [0.31, 6.69, 8.34], [3.99, 2.81, 7.48], [-3.39, 7.11, 7.45], [7.69, 2.4, 8.33], [1.41, 7.93, 8.37], [4.76, 4.16, 8.16], [-2.62, 8.44, 8.14], [-1.06, 3.64, 8.38], [5.53, 0.83, 9.06], [3.65, 5.36, 8.53], [1.2, 1.1, 8.54], [-1.85, 5.08, 9.09], [2.88, 7.89, 9.2], [5.51, 3.79, 9.6], [-1.88, 8.07, 9.6], [0.43, 3.59, 9.19], [3.78, 6.48, 10.03], [6.36, 2.22, 10.06], [-1.05, 6.51, 10.06], [1.31, 2.19, 10.05], [7.97, 2.64, 10.82], [5.47, 6.77, 10.7], [3.01, 2.49, 10.69], [0.56, 6.9, 10.81], [2.95, 5.91, 11.58], [5.45, 1.76, 11.66], [-1.93, 6.03, 11.66], [0.49, 1.63, 11.59], [-1.09, 1.89, 12.08], [-3.55, 6.16, 12.08], [3.83, 1.89, 12.08], [1.37, 6.16, 12.08], [8.14, 0.37, 12.49], [5.68, 4.64, 12.49], [3.22, 0.37, 12.49], [0.75, 4.64, 12.49], [1.13, 7.15, 13.44], [3.6, 2.88, 13.44], [-3.79, 7.15, 13.44], [-1.33, 2.88, 13.44], [7.12, 0.0, 13.98], [4.66, 4.27, 13.98], [-2.73, 8.53, 13.98], [-0.26, 4.27, 13.98], [6.06, 1.39, 14.53], [3.6, 5.65, 14.53], [1.13, 1.39, 14.53], [-1.33, 5.65, 14.53], [3.22, 8.16, 15.47], [5.68, 3.89, 15.47], [-1.71, 8.16, 15.47], [0.75, 3.89, 15.47], [3.83, 6.64, 15.89], [6.3, 2.37, 15.89], [-1.09, 6.64, 15.89], [1.37, 2.37, 15.89], [7.92, 2.6, 16.3], [5.46, 6.87, 16.3], [3.0, 2.6, 16.3], [0.53, 6.87, 16.3], [3.1, 5.94, 17.24], [5.56, 1.68, 17.24], [-1.83, 5.94, 17.24], [0.63, 1.68, 17.24], [-1.1, 1.9, 17.79], [6.29, 6.17, 17.79], [3.83, 1.9, 17.79], [1.36, 6.17, 17.79], [8.08, 0.29, 18.34], [5.62, 4.55, 18.34], [3.16, 0.29, 18.34], [0.7, 4.55, 18.34], [1.18, 7.24, 19.28], [3.64, 2.97, 19.28], [-3.75, 7.24, 19.28], [-1.29, 2.97, 19.28], [7.11, 0.0, 19.69], [4.65, 4.27, 19.69], [2.18, 0.0, 19.69], [-0.28, 4.27, 19.69], [6.07, 1.26, 20.12], [3.61, 5.55, 20.06], [1.2, 1.28, 20.19], [-1.25, 5.56, 20.21], [3.16, 8.27, 21.07], [5.55, 3.96, 21.09], [-1.79, 8.24, 21.08], [0.68, 3.99, 21.07], [3.91, 6.66, 21.45], [6.23, 2.34, 21.55], [-1.01, 6.69, 21.62], [1.45, 2.43, 21.58], [7.98, 2.65, 22.06], [5.68, 6.64, 21.97], [3.04, 2.89, 22.37], [0.61, 7.23, 22.34], [3.11, 6.06, 23.01], [5.44, 1.7, 23.1], [-1.91, 5.93, 23.18], [0.46, 1.71, 23.09], [8.65, 2.02, 23.45], [6.21, 6.05, 23.45], [3.85, 1.97, 23.55], [1.53, 6.35, 23.48], [8.01, 0.57, 24.0], [5.7, 4.62, 24.15], [3.01, 0.52, 23.77], [0.7, 4.91, 23.76], [1.66, 7.17, 25.01], [3.87, 2.77, 25.08], [-4.05, 7.3, 24.56], [-1.37, 3.18, 24.71], [1.38, 0.71, 24.73], [-0.9, 5.09, 24.76], [3.68, 1.34, 36.3], [1.23, 5.59, 36.39], [1.23, 2.78, 36.39], [3.66, 4.19, 36.39], [5.32, 4.19, 33.91], [2.86, 2.77, 33.97], [2.86, 5.6, 33.97], [5.33, 1.34, 33.97], [2.04, 4.19, 31.58], [-0.42, 8.46, 31.58], [4.51, 2.76, 31.58], [2.04, 1.34, 31.58], [3.68, 1.35, 29.21], [1.26, 5.63, 29.2], [1.25, 2.78, 29.28], [3.72, 4.2, 29.11], [5.31, 4.12, 26.25], [2.77, 2.74, 26.63], [2.93, 5.51, 26.89], [5.51, 1.24, 26.93], [-1.25, 4.19, 36.3], [-3.7, 8.44, 36.39], [6.15, 5.63, 36.39], [-1.26, 7.03, 36.39], [0.4, 7.03, 33.91], [-2.07, 5.62, 33.97], [-2.07, 8.44, 33.97], [0.41, 4.18, 33.97], [-2.88, 7.03, 31.58], [-0.42, 2.77, 31.58], [-0.42, 5.61, 31.58], [6.97, 4.19, 31.58], [-1.23, 4.17, 29.21], [-3.69, 8.41, 29.25], [6.1, 5.57, 29.15], [-1.24, 7.01, 29.21], [0.39, 6.97, 26.81], [-2.18, 5.68, 26.9], [-2.07, 8.42, 26.97], [0.54, 4.14, 26.98], [3.68, 7.03, 36.3], [6.15, 2.75, 36.39], [1.23, 8.47, 36.39], [8.59, 1.34, 36.39], [0.4, 1.34, 33.91], [2.86, 8.46, 33.97], [7.78, 2.76, 33.97], [5.33, 7.03, 33.97], [6.97, 1.34, 31.58], [4.51, 5.61, 31.58], [4.51, 8.45, 31.58], [2.04, 7.03, 31.58], [3.68, 7.09, 29.17], [6.13, 2.8, 29.14], [1.2, 8.44, 29.23], [8.55, 1.37, 29.27], [0.37, 1.32, 27.09], [7.75, 0.01, 25.75], [7.81, 2.74, 26.73], [5.32, 7.06, 26.47]], "relaxed_positions_A": [[-2.51, 5.53, 7.32], [4.88, 1.26, 7.27], [6.33, 0.18, 6.81], [5.84, 4.57, 6.9], [3.4, 0.29, 6.91], [-1.09, 4.41, 6.83], [0.31, 6.69, 8.34], [3.99, 2.81, 7.48], [-3.39, 7.11, 7.45], [7.69, 2.4, 8.33], [1.41, 7.93, 8.37], [4.76, 4.16, 8.16], [-2.62, 8.44, 8.14], [-1.06, 3.64, 8.38], [5.53, 0.83, 9.06], [3.65, 5.36, 8.53], [1.2, 1.1, 8.54], [-1.85, 5.08, 9.09], [2.88, 7.89, 9.2], [5.51, 3.79, 9.6], [-1.88, 8.07, 9.6], [0.43, 3.59, 9.19], [3.78, 6.48, 10.03], [6.36, 2.22, 10.06], [-1.05, 6.51, 10.06], [1.31, 2.19, 10.05], [7.97, 2.64, 10.82], [5.47, 6.77, 10.7], [3.01, 2.49, 10.69], [0.56, 6.9, 10.81], [2.95, 5.91, 11.58], [5.45, 1.76, 11.66], [-1.93, 6.03, 11.66], [0.49, 1.63, 11.59], [-1.09, 1.89, 12.08], [-3.55, 6.16, 12.08], [3.83, 1.89, 12.08], [1.37, 6.16, 12.08], [8.14, 0.37, 12.49], [5.68, 4.64, 12.49], [3.22, 0.37, 12.49], [0.75, 4.64, 12.49], [1.13, 7.15, 13.44], [3.6, 2.88, 13.44], [-3.79, 7.15, 13.44], [-1.33, 2.88, 13.44], [7.12, 0.0, 13.98], [4.66, 4.27, 13.98], [-2.73, 8.53, 13.98], [-0.26, 4.27, 13.98], [6.06, 1.39, 14.53], [3.6, 5.65, 14.53], [1.13, 1.39, 14.53], [-1.33, 5.65, 14.53], [3.22, 8.16, 15.47], [5.68, 3.89, 15.47], [-1.71, 8.16, 15.47], [0.75, 3.89, 15.47], [3.83, 6.64, 15.89], [6.3, 2.37, 15.89], [-1.09, 6.64, 15.89], [1.37, 2.37, 15.89], [7.92, 2.6, 16.3], [5.46, 6.87, 16.3], [3.0, 2.6, 16.3], [0.53, 6.87, 16.3], [3.1, 5.94, 17.24], [5.56, 1.68, 17.24], [-1.83, 5.94, 17.24], [0.63, 1.68, 17.24], [-1.1, 1.9, 17.79], [6.29, 6.17, 17.79], [3.83, 1.9, 17.79], [1.36, 6.17, 17.79], [8.08, 0.29, 18.34], [5.62, 4.55, 18.34], [3.16, 0.29, 18.34], [0.7, 4.55, 18.34], [1.18, 7.24, 19.28], [3.64, 2.97, 19.28], [-3.75, 7.24, 19.28], [-1.29, 2.97, 19.28], [7.11, 0.0, 19.69], [4.65, 4.27, 19.69], [2.18, 0.0, 19.69], [-0.28, 4.27, 19.69], [6.07, 1.26, 20.1], [3.62, 5.55, 20.06], [1.21, 1.29, 20.15], [-1.24, 5.57, 20.19], [3.19, 8.25, 21.02], [5.58, 3.94, 21.05], [-1.77, 8.23, 21.04], [0.71, 3.98, 21.03], [3.9, 6.64, 21.5], [6.21, 2.32, 21.59], [-1.04, 6.67, 21.66], [1.4, 2.4, 21.6], [7.96, 2.58, 22.03], [5.66, 6.62, 21.97], [3.04, 2.82, 22.3], [0.61, 7.19, 22.31], [3.06, 6.04, 23.01], [5.38, 1.65, 23.08], [-1.92, 5.91, 23.16], [0.44, 1.69, 23.05], [8.64, 1.98, 23.44], [6.22, 6.0, 23.44], [3.79, 1.93, 23.54], [1.49, 6.35, 23.5], [7.98, 0.53, 23.95], [5.69, 4.53, 24.01], [2.95, 0.49, 23.78], [0.67, 4.89, 23.73], [1.6, 7.21, 24.99], [3.8, 2.79, 25.02], [-4.08, 7.2, 24.58], [-1.47, 3.16, 24.65], [1.36, 0.64, 24.86], [-0.82, 5.01, 24.91], [3.77, 1.23, 36.45], [1.32, 5.48, 36.55], [1.32, 2.67, 36.54], [3.76, 4.08, 36.54], [5.42, 4.07, 34.06], [2.95, 2.66, 34.13], [2.95, 5.49, 34.13], [5.43, 1.23, 34.12], [2.14, 4.07, 31.73], [-0.33, 8.34, 31.74], [4.6, 2.65, 31.73], [2.14, 1.23, 31.73], [3.77, 1.23, 29.34], [1.34, 5.51, 29.33], [1.33, 2.67, 29.41], [3.82, 4.08, 29.29], [5.37, 4.0, 26.02], [2.88, 2.59, 26.7], [3.06, 5.35, 27.07], [5.61, 1.2, 27.05], [-1.16, 4.07, 36.45], [-3.61, 8.32, 36.55], [6.24, 5.51, 36.54], [-1.17, 6.92, 36.54], [0.49, 6.92, 34.06], [-1.98, 5.51, 34.13], [-1.98, 8.33, 34.13], [0.5, 4.07, 34.12], [-2.79, 6.92, 31.73], [-0.33, 2.66, 31.74], [-0.33, 5.5, 31.73], [7.06, 4.07, 31.73], [-1.14, 4.07, 29.33], [-3.62, 8.32, 29.4], [6.19, 5.46, 29.31], [-1.14, 6.91, 29.33], [0.51, 6.88, 26.85], [-2.17, 5.55, 26.98], [-2.01, 8.3, 27.08], [0.66, 4.01, 27.06], [3.77, 6.92, 36.45], [6.25, 2.64, 36.55], [1.32, 8.36, 36.54], [8.68, 1.23, 36.54], [0.49, 1.23, 34.06], [2.95, 8.35, 34.13], [7.87, 2.64, 34.13], [5.43, 6.92, 34.12], [7.06, 1.23, 31.73], [4.6, 5.5, 31.74], [4.6, 8.34, 31.73], [2.14, 6.92, 31.73], [3.77, 6.96, 29.34], [6.23, 2.69, 29.27], [1.31, 8.34, 29.32], [8.65, 1.25, 29.42], [0.43, 1.2, 27.21], [7.81, 0.04, 25.71], [7.93, 2.71, 26.68], [5.37, 6.95, 26.51]], "largest_force_eV_per_A": 0.066}, "notes_on_the_results": {"warnings": ["GaAsO₄'s bare levels, and so the dipole, are those of its partly filled plane, and may be far from a real surface's. So may the line-up, where the crystals hardly bond.", "The Fermi level has reached r²SCAN's own conduction band, whose carriers hold it back, so the barriers are less sure. The edges are read just behind the relaxed atoms.", "The joined cell has rearranged, moving an atom of Al in ScAl₃ by 1.3 Å, and another search could end elsewhere.", "Alone, the slab of GaAsO₄ has rearranged, moving an atom of Ga by 1.9 Å. Its bare levels are that slab's, and the work is measured against it."]}, "run_times": ["structure search with the learned potential PET-MAD and D3 (180 atoms): 821 s on 16 vCPUs (AMD EPYC).", "r²SCAN+rVV10 potentials and edges of a bulk crystal in our DFT code (18 atoms): 16 s on 16 vCPUs (AMD EPYC).", "HSE06 band edges of a bulk crystal in our DFT code (18 atoms): 16 s on 16 vCPUs (AMD EPYC).", "r²SCAN+rVV10 relaxation of a slab in our DFT code, 3 runs (60 to 180 atoms): 35 to 412 s each on 16 vCPUs (AMD EPYC).", "r²SCAN+rVV10 single point of a slab in our DFT code, 3 runs (60 to 180 atoms): 27 to 231 s each on 16 vCPUs (AMD EPYC)."]}